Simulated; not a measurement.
{"formula": "La5Pd2As", "space_group": "I4/mcm", "property": "orbital make-up of the electronic states", "method": {"name": "r²SCAN, with Löwdin's projections of the states", "program": "our DFT code", "known_error": "In our tests on 61 crystals, our DFT code and VASP agreed within 0.05 eV on a centre and 1 point on a share nine times in ten, but another choice of orbitals often changes a share by 10 to 60% of itself, and typically moves a centre by 0.1 eV, or by 0.3 for an early metal's d and 0.7 for a metal's p."}, "notes": ["Our DFT code projects the states on free atoms' orbitals, made orthogonal by Löwdin's method, and our own script averages over energy, so counts and shares are approximate.", "A shell's centre is the mean energy of the middle 80% of its filled states, over all its element's atoms, and its marks are the means around their 10% and 90% points. Its count includes its share of the bonds, so a formally empty shell has one too.", "Energies are from the Fermi level, and states are counted down to −12 eV, or −17 for La 5d, As 4s and As 4p. A shell may have gaps between its marks, so its centre is a mean and needn't be a level. Weight in a distant band can pull a mark far out, and the centre too.", "Densities of states are of both spins, and are converged to about 5%, except beside narrow peaks and in dips. Those at the Fermi level are averaged over about 0.1 eV, so beside a steep edge they take in its tail.", "The rest of the states lies in shells that aren't named, such as most elements' outer s, or in no orbital, as between the atoms. Most metals' empty p shells aren't projected on, so their neighbours' counts and shares take in part of that weight.", "The d shell of La is wide enough to take in part of the neighbours' states, so its weight in the filled states and at the Fermi level can be too high.", "The f shell of La is empty in the free atom, so its count is mixed in from other states, and its weight in the filled states and at the Fermi level depends much on the projection."], "caution": "The crystal's structure or ground state is in some doubt; see the notes after the results.", "values": {"filled_shells": {"La 5d": {"electrons_per_atom": 2.1, "centre_eV": -1.81, "lower_mark_eV": -3.9, "upper_mark_eV": -0.2}, "La 4f": {"electrons_per_atom": 0.2, "centre_eV": -1.73, "lower_mark_eV": -3.7, "upper_mark_eV": -0.1}, "Pd 4d": {"electrons_per_atom": 9.1, "centre_eV": -3.56, "lower_mark_eV": -4.0, "upper_mark_eV": -2.9}, "As 4s": {"electrons_per_atom": 1.6, "centre_eV": -10.78, "lower_mark_eV": -10.9, "upper_mark_eV": -10.4}, "As 4p": {"electrons_per_atom": 3.8, "centre_eV": -2.87, "lower_mark_eV": -3.7, "upper_mark_eV": -1.9}}, "states_at_the_fermi_level_per_eV_per_atom": 1.06, "mean_states_per_eV_per_atom_in_ranges_from_the_fermi_level": {"−1.5 to 0 eV": 0.67, "−0.3 to 0 eV": 0.79, "0 to 0.3 eV": 1.26, "0 to 1.5 eV": 1.48}, "shares_at_the_fermi_level_percent": {"La 5d": 72, "La 4f": 8, "Pd 4d": 5, "As 4p": 2, "the rest": 13}, "states_at_the_fermi_level_per_eV_per_atom_of_its_element": {"La 5d": 1.23, "La 4f": 0.13, "Pd 4d": 0.22, "As 4s": 0.031, "As 4p": 0.15}}, "structure": {"cell": {"a": 8.221, "c": 13.316}, "sites": [["La", "4c", 0, 0, 0], ["La", "16l", 0.1592, 0.6592, 0.1459], ["Pd", "8h", 0.3673, 0.8673, 0], ["As", "4a", 0, 0, 0.25]], "relaxed_in": "r²SCAN", "starting_structure": "a guess, made by putting other elements into a structure that a learned potential had relaxed, and scaling its cell"}, "ground_state": {"method": "r²SCAN", "program": "our DFT code", "energy_above_hull_meV_per_atom": 98, "magnetic_order": "ferromagnetic", "kind_of_order_is_decided_in_this_method": false}, "notes_on_the_results": {"notes": ["Within 1.5 eV of the Fermi level the density of states, per eV and atom and averaged over about 0.1 eV, is highest (2.27) at the upper end of that range. Within 1.5 eV of the Fermi level it is lowest (0.057) at the lower end of that range.", "The remaining notes are on the crystal's structure and ground state.", "The magnetic order is undecided, since the lowest states are too close to rank with confidence. DFT often gives a metal weak moments that the real one lacks, so this one's may not be real."]}, "run_times": {"this_property": ["Our DFT code, r²SCAN single point with density of states, 2 runs (16 atoms, 10×10×10 k-mesh for the density of states, spin-polarised): 2.1 min (8×8×8 k-mesh) and 2.9 min (6×6×6 k-mesh) on 16 vCPUs."]}}